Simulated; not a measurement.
{"material": "R-3m RbLaS₂(10-11) on I4/mmm Bi₂O₂Se(103)", "family": "junctions of semiconductors and insulators", "design": {"substrate": "Bi2O2Se", "film": "RbLaS2", "fit": 1}, "method": "One abrupt interface between two stoichiometric slabs in vacuum, at 0 K, with the film strained to the substrate. Indices are on the axes of each space group's standard setting. Each crystal was relaxed beforehand in r²SCAN+rVV10 in VASP. The learned potential PET-MAD ranked its faces and endings, and with D3 chose the arrangement, and but for magnetic metals and some other magnets set the film's thinning and inner displacements and each slab's far face, which DFT holds as they are. r²SCAN+rVV10 in our DFT code (PAW, 480 eV, dipole correction) relaxed up to 6 Å on each side of the interface, and the same atoms of each slab alone, for up to three pairs of endings. The values are those of the pair with the highest work of separation less the cost of its two cuts, which is the potential's less what the bare slabs gain in DFT. Band edges are those of the unstrained bulk crystals in HSE06, plus any spin–orbit shift, lined up by the atoms' potentials in each slab's middle, and followed to the interface along any field there. The spin–orbit shifts of Bi₂O₂Se are HSE06's own, on that build. They're how far the whole zone's edges move, against the mean potential, when the coupling is turned on. The spin–orbit shifts of RbLaS₂ are from r²SCAN in VASP.", "check_against_measurements": {"summary": "The valence offsets were compared with published measurements on 103 pairs, whatever face was measured, and the conduction offsets on 40, many of them derived from measured gaps. They were 0.91 and 0.93 eV off (root mean square). Half of the valence offsets were within 0.38 eV, but 19 missed by over 1 eV, and the worst by 3.9 eV. Sorted afterwards, those with a face that is said to be made neutral by a partly filled plane, or with a warning of a field, did no better than predicting no change, and those with a gap of over 6 eV were about 1.2 eV off. The work and the dipole are unchecked. About a fifth of the library was added after this comparison: most of its magnets, ordered alloys and semimetals, every crystal of over 24 atoms, and those with Pr, Nd or a noble gas.", "properties": {"valence offset": {"bar": "missed, with a mean error in a change of 0.92 eV, against a bar of 0.35 and 1.76 for predicting no change", "least_change_taken_as_resolved": "0.95 eV"}, "conduction offset": {"bar": "missed, with a mean error in a change of 0.70 eV, against a bar of 0.35 and 1.42 for predicting no change", "least_change_taken_as_resolved": "0.95 eV"}}}, "known_limit": "Our DFT code often warns that a k-mesh, which is shifted off Γ, lacks the crystal's symmetry. For 107 bulk crystals with that warning, the HSE06 gaps were within 0.1 eV of VASP's. Its effect on the slabs is untested.", "warnings": ["Nothing tests how far the two crystals would react in time, or whether this interface could be grown. Other faces, endings or oxygen contents can give very different values."], "caution": "Some of these results are doubtful; see the notes after them.", "substrate": {"formula": "Bi2O2Se", "space_group": "I4/mmm", "lattice_lengths_A": [3.884, 3.884, 12.224], "face": "(103)", "cells_in_the_ending": 1, "outer_planes_before_relaxing": "O, BiSe at 0.6 Å, Bi at 0.9 Å, O at 1.4 Å", "on_the_relaxed_bare_face": "each element's outermost atom lies at a depth of 0.0 Å for O, 0.6 Å for Bi and 0.8 Å for Se", "hse06_gap_eV": 0.86, "r2scan_rvv10_gap_without_spin_orbit_coupling_eV": 0.85, "spin_orbit_coupling_included": true, "bare_ionisation_energy_eV": 5.48, "bare_electron_affinity_eV": 4.63}, "film": {"formula": "RbLaS2", "space_group": "R-3m", "lattice_lengths_A": [4.295, 4.295, 22.82], "face": "(10-11)", "cells_in_the_ending": 2, "outer_planes_before_relaxing": "Rb, S₂ at 0.9 Å, La₂ at 1.8 Å, S₂ at 2.8 Å", "on_the_relaxed_bare_face": "each element's outermost atom lies at a depth of 0.0 Å for Rb, 0.9 Å for S and 1.9 Å for La", "note": "The lattice lengths are the unstrained crystal's, and the bare levels the strained film's.", "hse06_gap_eV": 3.43, "r2scan_rvv10_gap_without_spin_orbit_coupling_eV": 2.92, "spin_orbit_coupling_included": true, "bare_ionisation_energy_eV": 5.01, "bare_electron_affinity_eV": 1.58}, "fit": "2 cells of RbLaS₂(10-11) on 2 of Bi₂O₂Se(103), with [01-1-1] along [010], in 65.6 Å² and 120 atoms; the film is strained by +2.6% and −3.5% in the plane and +0.5% along its normal", "values": {"valence_offset_eV": -0.64, "conduction_offset_eV": 1.93, "work_of_separation_J_per_m2": 0.88, "shortest_distance_across_A": 2.34, "interface_dipole_eV": -1.11, "alignment": "straddling (type I), with the lower conduction edge in Bi₂O₂Se and the higher valence edge in Bi₂O₂Se"}, "standard_errors": {}, "definitions": {"valence_offset_eV": "The film's valence edge less the substrate's.", "conduction_offset_eV": "The film's conduction edge less the substrate's.", "work_of_separation_J_per_m2": "The energy to part the interface into two relaxed slabs, with the film still strained.", "shortest_distance_across_A": "The shortest distance between an atom of the substrate and one of the film.", "interface_dipole_eV": "How far joining raises the film's levels against the substrate's, from where a common vacuum level puts them."}, "search": ["the learned potential PET-MAD, with D3's dispersion, relaxed 32 placings, and has a work of separation of 0.86 J/m² for this one", "Bi₂O₂Se ends, before relaxing and in one cell of its face, in O, BiSe at 0.6 Å, Bi at 0.9 Å, O at 1.4 Å", "RbLaS₂(10-11) is made neutral by a partly filled outer plane, and ends, before relaxing and in 2 cells of its face, in Rb, S₂ at 0.9 Å, La₂ at 1.8 Å, S₂ at 2.8 Å"], "other_endings": [], "bonding": "shortest distance across 2.34 Å (La–O, the film's atom first); contacts within 1.17 times their covalent radii and 0.7 Å of both atoms' shortest: La–O 1.5 per nm² at 2.34 Å, S–Bi 3.0 per nm² at 2.59–2.78 Å, Rb–Se 3.0 per nm² at 3.09–3.41 Å, La–Se 1.5 per nm² at 3.17 Å, Rb–Bi 1.5 per nm² at 3.72 Å", "structure": {"cell_A": [[-7.769, 0.0, 0.0], [-1.942, -8.444, 0.0], [0.0, 0.0, 53.76]], "symbols": "O Bi Se Bi O O Bi Se Bi O O Bi Se Bi O O Bi Se Bi O O Bi Se Bi O O Bi Se Bi O O Bi Se Bi O O Bi Se Bi O O Bi Se Bi O O Bi Se Bi O O Bi Se Bi O O Bi Se Bi O O Bi Se Bi O O Bi Se Bi O O Bi Se Bi O O Bi Se Bi O Rb S S La La S S Rb Rb S S La La S S Rb Rb S S La La S S Rb Rb S S La La S S Rb Rb S S La La S S Rb", "substrate_atoms": 80, "positions_from_the_learned_potential_A": [[-3.91, -1.76, 6.65], [-3.91, -4.0, 7.18], [-5.84, -6.45, 7.44], [-5.91, -0.92, 7.48], [-5.85, -3.07, 7.99], [-3.89, -4.31, 9.37], [-3.89, -6.6, 9.78], [-3.86, -0.81, 10.01], [-5.84, -3.46, 10.33], [-5.83, -5.65, 10.8], [-3.88, -7.04, 12.16], [-5.83, -0.85, 12.69], [-3.88, -3.49, 12.86], [-5.83, -6.13, 13.03], [-5.83, -8.38, 13.56], [-5.83, -1.27, 14.97], [-5.83, -3.53, 15.51], [-3.88, -6.17, 15.67], [-3.88, -0.36, 15.84], [-3.88, -2.62, 16.38], [-5.83, -3.96, 17.78], [-5.83, -6.21, 18.32], [-5.83, -0.4, 18.48], [-3.88, -3.04, 18.65], [-3.88, -5.3, 19.19], [-5.83, -6.64, 20.59], [-3.88, -0.44, 21.13], [-5.83, -3.08, 21.3], [-3.88, -5.72, 21.46], [-3.88, -7.98, 22.0], [-3.91, -0.86, 23.39], [-3.87, -3.24, 24.07], [-5.81, -5.82, 24.08], [-3.96, -8.37, 24.25], [-5.82, -2.23, 24.91], [-3.92, -3.63, 26.34], [-4.19, -6.0, 27.18], [-3.74, -0.05, 26.61], [-5.89, -2.79, 27.06], [-6.07, -4.99, 27.57], [-7.8, -1.76, 6.65], [-7.79, -4.0, 7.18], [-1.95, -6.45, 7.44], [-2.02, -0.92, 7.48], [-1.96, -3.07, 7.99], [-7.78, -4.31, 9.37], [-7.77, -6.6, 9.78], [-7.74, -0.81, 10.01], [-1.95, -3.46, 10.33], [-1.95, -5.65, 10.8], [-7.77, -7.04, 12.16], [-1.94, -0.85, 12.69], [-7.77, -3.49, 12.86], [-1.94, -6.13, 13.03], [-1.94, -8.38, 13.56], [-1.94, -1.27, 14.97], [-1.94, -3.53, 15.51], [-7.77, -6.17, 15.67], [-7.77, -0.36, 15.84], [-7.77, -2.62, 16.38], [-1.94, -3.96, 17.78], [-1.94, -6.21, 18.32], [-1.94, -0.4, 18.48], [-7.77, -3.04, 18.65], [-7.77, -5.3, 19.19], [-1.94, -6.64, 20.59], [-7.77, -0.44, 21.13], [-1.94, -3.08, 21.3], [-7.77, -5.72, 21.46], [-7.77, -7.98, 22.0], [-7.73, -0.88, 23.4], [-7.82, -3.07, 23.87], [-1.96, -5.73, 24.23], [-7.72, -8.41, 24.24], [-1.97, -2.19, 24.76], [-7.8, -3.54, 26.16], [-8.05, -5.62, 26.67], [-7.8, -0.27, 27.6], [-2.06, -2.4, 27.18], [-1.55, -4.76, 28.17], [-3.83, -5.99, 47.11], [-5.48, -3.38, 46.16], [-6.53, -7.48, 46.23], [-6.37, -0.92, 45.2], [-7.42, -5.08, 45.12], [-1.89, -6.78, 44.35], [-0.85, -2.54, 44.3], [-3.66, -3.92, 43.48], [-4.65, -8.24, 43.56], [-5.51, -1.12, 42.54], [-6.47, -5.36, 42.52], [-8.66, -7.06, 41.61], [-7.69, -2.83, 41.61], [-2.02, -4.52, 40.62], [-1.05, -0.3, 40.62], [-3.84, -1.69, 39.76], [-4.82, -5.91, 39.76], [-7.6, -7.31, 38.9], [-6.63, -3.09, 38.9], [-8.74, -4.78, 37.92], [-7.77, -0.56, 37.92], [-2.1, -2.25, 36.93], [-3.07, -6.47, 36.93], [-5.87, -7.86, 36.08], [-4.9, -3.64, 36.08], [-7.68, -5.04, 35.21], [-6.71, -0.82, 35.21], [-1.05, -2.54, 34.21], [-2.05, -6.75, 34.24], [-2.21, -0.02, 33.22], [-3.13, -4.25, 33.25], [-5.96, -5.54, 32.4], [-4.96, -1.54, 32.48], [-7.72, -2.82, 31.51], [-8.77, -7.06, 31.64], [-1.07, -0.37, 30.55], [-2.0, -4.57, 30.44], [-4.22, -6.29, 29.77], [-3.23, -2.12, 29.72], [-6.96, -7.93, 29.37]], "relaxed_positions_A": [[-3.91, -1.76, 6.65], [-3.91, -4.0, 7.18], [-5.84, -6.45, 7.44], [-5.91, -0.92, 7.48], [-5.85, -3.07, 7.99], [-3.89, -4.31, 9.37], [-3.89, -6.6, 9.78], [-3.86, -0.81, 10.01], [-5.84, -3.46, 10.33], [-5.83, -5.65, 10.8], [-3.88, -7.04, 12.16], [-5.83, -0.85, 12.69], [-3.88, -3.49, 12.86], [-5.83, -6.13, 13.03], [-5.83, -8.38, 13.56], [-5.83, -1.27, 14.97], [-5.83, -3.53, 15.51], [-3.88, -6.17, 15.67], [-3.88, -0.36, 15.84], [-3.88, -2.62, 16.38], [-5.83, -3.96, 17.78], [-5.83, -6.21, 18.32], [-5.83, -0.4, 18.48], [-3.88, -3.04, 18.65], [-3.88, -5.3, 19.19], [-5.83, -6.64, 20.59], [-3.88, -0.44, 21.13], [-5.83, -3.08, 21.3], [-3.88, -5.72, 21.46], [-3.88, -7.98, 22.0], [-3.92, -0.86, 23.4], [-3.87, -3.21, 24.11], [-5.82, -5.84, 24.07], [-3.95, -8.36, 24.24], [-5.83, -2.21, 24.93], [-3.92, -3.59, 26.34], [-4.21, -6.06, 27.24], [-3.76, -0.04, 26.64], [-5.88, -2.79, 27.08], [-6.07, -5.0, 27.58], [-7.8, -1.76, 6.65], [-7.79, -4.0, 7.18], [-1.95, -6.45, 7.44], [-2.02, -0.92, 7.48], [-1.96, -3.07, 7.99], [-7.78, -4.31, 9.37], [-7.77, -6.6, 9.78], [-7.74, -0.81, 10.01], [-1.95, -3.46, 10.33], [-1.95, -5.65, 10.8], [-7.77, -7.04, 12.16], [-1.94, -0.85, 12.69], [-7.77, -3.49, 12.86], [-1.94, -6.13, 13.03], [-1.94, -8.38, 13.56], [-1.94, -1.27, 14.97], [-1.94, -3.53, 15.51], [-7.77, -6.17, 15.67], [-7.77, -0.36, 15.84], [-7.77, -2.62, 16.38], [-1.94, -3.96, 17.78], [-1.94, -6.21, 18.32], [-1.94, -0.4, 18.48], [-7.77, -3.04, 18.65], [-7.77, -5.3, 19.19], [-1.94, -6.64, 20.59], [-7.77, -0.44, 21.13], [-1.94, -3.08, 21.3], [-7.77, -5.72, 21.46], [-7.77, -7.98, 22.0], [-7.72, -0.87, 23.4], [-7.82, -3.05, 23.91], [-1.95, -5.72, 24.22], [-7.71, -8.39, 24.24], [-1.96, -2.19, 24.77], [-7.79, -3.54, 26.17], [-8.05, -5.6, 26.72], [-7.84, -0.25, 27.61], [-2.07, -2.42, 27.22], [-1.52, -4.71, 28.22], [-3.84, -6.0, 47.17], [-5.49, -3.38, 46.22], [-6.53, -7.48, 46.28], [-6.37, -0.92, 45.25], [-7.43, -5.08, 45.18], [-1.89, -6.78, 44.4], [-0.86, -2.54, 44.36], [-3.66, -3.93, 43.54], [-4.65, -8.24, 43.62], [-5.51, -1.13, 42.6], [-6.48, -5.36, 42.58], [-8.66, -7.06, 41.67], [-7.69, -2.84, 41.67], [-2.03, -4.52, 40.68], [-1.06, -0.3, 40.68], [-3.85, -1.69, 39.82], [-4.82, -5.92, 39.82], [-7.61, -7.32, 38.96], [-6.64, -3.09, 38.96], [-8.74, -4.78, 37.98], [-7.77, -0.56, 37.98], [-2.11, -2.25, 36.99], [-3.08, -6.47, 36.99], [-5.87, -7.86, 36.13], [-4.9, -3.64, 36.13], [-7.69, -5.04, 35.27], [-6.72, -0.82, 35.27], [-1.06, -2.54, 34.27], [-2.06, -6.75, 34.31], [-2.21, -0.03, 33.25], [-3.14, -4.25, 33.28], [-5.97, -5.56, 32.46], [-4.96, -1.55, 32.52], [-7.73, -2.83, 31.55], [-8.77, -7.07, 31.68], [-1.08, -0.38, 30.6], [-2.0, -4.58, 30.5], [-4.25, -6.31, 29.82], [-3.24, -2.12, 29.73], [-6.97, -7.95, 29.4]], "largest_force_eV_per_A": 0.026}, "notes_on_the_results": {"warnings": ["RbLaS₂'s bare levels, and so the dipole, are those of its partly filled plane, and may be far from a real surface's. So may the line-up, where the crystals hardly bond.", "The comparison with measurements had no search of the whole zone, and took every spin–orbit shift from r²SCAN, so it doesn't test how the edges of Bi₂O₂Se are found here."]}, "run_times": ["structure search with the learned potential PET-MAD and D3 (120 atoms): 268 s on 16 vCPUs (AMD EPYC).", "r²SCAN+rVV10 potentials and edges of a bulk crystal in our DFT code, 2 runs (4 to 5 atoms): 5 to 6 s each on 16 vCPUs (AMD EPYC).", "HSE06 band edges of a bulk crystal in our DFT code, 2 runs (4 to 5 atoms): 6 to 11 s each on 16 vCPUs (AMD EPYC).", "r²SCAN+rVV10 relaxation of a slab in our DFT code, 3 runs (40 to 120 atoms): 35 to 282 s each on 16 vCPUs (AMD EPYC).", "r²SCAN+rVV10 single point of a slab in our DFT code, 3 runs (40 to 120 atoms): 27 to 240 s each on 16 vCPUs (AMD EPYC).", "HSE06 band edges of Bi₂O₂Se, at listed points and over the zone, in our DFT code (5 atoms): 14 s on 16 vCPUs (AMD EPYC).", "HSE06 band edges of Bi₂O₂Se over the zone, without and with spin–orbit coupling, each started from r²SCAN, in our DFT code (5 atoms): 34 s on 16 vCPUs (Intel Xeon).", "HSE06 band edges of RbLaS₂, at listed points and over the zone, in our DFT code (4 atoms): 11 s on 16 vCPUs (AMD EPYC)."]}